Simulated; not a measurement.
{"reaction": "RuOF4 + CH3OH → RuO(CH3O)F3 + HF", "what": "Protolysis in the gas: the CH3O of CH3OH takes the place of F on Ru, and that leaves with its H.", "about": "One reaction of two uncharged molecules in the gas. The first is a precursor for atomic layer or chemical vapour deposition, a fragment of one or the product of its earlier exchanges, and the other a co-reactant, etchant, by-product or radical that it may meet. Such reactions run where doses overlap, and are only analogues of those on a surface. The reaction was listed by rule, so the same pair may react faster in another way, and its molecules may never have been made. Each is taken as a monomer, though some, such as BH3 and many of Al's, dimerise. Formulas show which atoms are joined, and no multiple bonds.", "method": {"program": "PySCF 2.15.1, in Gaussian basis sets with density fitting. Elements beyond Kr have scalar-relativistic core potentials, and lighter ones no relativity.", "search": "The learned potential OrbMol-v2 searched each molecule's shapes, conformers and spins. It sought the path from random guesses with the bonds half made, and by drawing the free molecules together, and followed each saddle down on both sides. Isomers of one complex are taken to interconvert freely.", "structures": "The lowest few forms of each molecule and the lowest path's saddles were relaxed in ωB97X-D3(BJ), in def2-TZVP with def2-SVP on C and H. So were that path's intermediates, and the reactants' complex and the deepest one where the potential binds them by over 34 kJ/mol, in one whole spin. That functional also gave the harmonic vibrations (by finite differences), the dipoles, the Mayer bond orders and the Hirshfeld charges, whose free atoms are spherical, spin-restricted Hartree–Fock ones.", "energies": "Single points on those structures in def2-TZVPD, with no counterpoise correction. ωB97M-V is the main method, and each molecule has the spin that is lowest in it. Open shells are unrestricted, and so is a singlet saddle, pair's complex or molecule with a partly filled d shell, where ωB97X-D3(BJ) finds that lower. Those states were tested for stability only in that functional, from which the others start. The d⁰ molecules of Cr, Ru and Os were tested too, unless a doubt says otherwise, but are taken as open shells only where all four functionals prefer that by 8 kJ/mol or more, since exact exchange favours it. Other singlet molecules are restricted and untested. r²SCAN has no exact exchange, and usually puts barriers too low. Spin–orbit coupling is left out, but for the levels of free O, OH and halogen atoms, which are from separate first-order PBE0 runs in our DFT code.", "CCSD(T)": "On restricted Hartree–Fock orbitals with a frozen core, in def2-TZVPP, plus MP2's change on going to def2-QZVPP. It isn't extrapolated to a complete basis. Transition metals' outer s and p shells, and the d shells of Ga to Br and In to I, are correlated in these valence bases with no counterpoise correction, which overbinds their saddles and complexes (by up to 26 kJ/mol, or 39%, in a few tests in MP2).", "thermal_terms": "Ideal gases at 1 bar, of rigid rotors with unscaled harmonic vibrations, each in one conformer. The entropy of modes under about 100 cm⁻¹ is damped by Grimme's formula. All the methods share these terms.", "rates": "Transition-state theory from the free reactants over each saddle, with Eckart's tunnelling. That is in series with their meeting, as hard spheres 5 Å across, and with the products' parting, by detailed balance with such a meeting (or for a single product, with its falling apart at kT/h). They're forward rates, in the limit of high pressure, with any complex in a steady state. An error of 10 kJ/mol changes one eightfold at 300 °C. The shared entropies' error can be tenfold too, and isn't in the spread."}, "known_errors": ["Against measurements on small molecules, ωB97M-V missed three of our five marks. Its reaction enthalpies are off by 7 kJ/mol on average (8%) in 27 cases with no transition metal, which passed, and by 20 (24%) in 14 with one, which missed. Its 16 rates of abstraction are off threefold on average, which passed. Its 12 other rates are off twentyfold, and their changes between like cases by 106%, which missed. The worst are its only two of transition metals: Ti(NMe2)4 with NH3 is ten million times too slow, for no known reason, and Fe(CO)4 with H2, which changes spin, 20,000 times too fast. Its 20 activation energies are off by 7 kJ/mol (42%), which missed. In that order CCSD(T), which lacks that Ti case, is off by 6%, 16%, elevenfold, eightfold and 21%. Four more cases have no calculated rate. Nearly all the rates are of silanes and germanes, and none is of Mo, W, Ru, Rh or Ir, nor of an exchange between centres, a silylation, an addition to an oxo or a transfer of O.", "In 47 random cases with a rate, most of them small, a separate search from other random starts gave one over ten times higher in 1 (2%), by 300,000 times, and over ten times lower in 2.", "DFT refines only the potential's lowest saddle for a stage, unless that fails. "], "molecules": {"RuOF4": {"spin": "singlet", "other_spins_over_it_kJ_mol": {"triplet": {"ωB97M-V": 39.7, "PW6B95-D3(BJ)": 29.9, "PBE0-D3(BJ)": 22.1, "r²SCAN-D4": 12.0}}, "reacting_bonds": ["Ru–F 1.83 Å, order 0.83"], "charges_e": ["Ru +1.00"], "dipole_D": 2.36, "symmetry_number": 4}, "CH3OH": {"spin": "singlet", "reacting_bonds": ["H–O 0.96 Å, order 0.98"], "dipole_D": 1.78, "symmetry_number": 1}, "RuO(CH3O)F3": {"spin": "singlet", "other_spins_over_it_kJ_mol": {"triplet": {"ωB97M-V": 36.0, "PW6B95-D3(BJ)": 26.8, "PBE0-D3(BJ)": 20.0, "r²SCAN-D4": 12.3}}, "reacting_bonds": ["Ru–O 1.83 Å, order 1.01"], "charges_e": ["Ru +0.95"], "dipole_D": 3.63, "symmetry_number": 1}, "HF": {"spin": "singlet", "reacting_bonds": ["H–F 0.93 Å, order 0.97"], "dipole_D": 1.9, "symmetry_number": 1}}, "reaction_enthalpy_at_298_K_kJ_mol": {"ωB97M-V": -49.0, "PW6B95-D3(BJ)": -55.5, "PBE0-D3(BJ)": -55.1, "r²SCAN-D4": -55.4, "CCSD(T)": -65.2, "range": "16.2 kJ/mol, 29% of their mean size", "signs": "agree"}, "of_which_zero_point_kJ_mol": -4.8, "reaction_entropy_at_298_K_J_mol_K": -13.7, "ωB97M-V_reaction_free_energy_at_1_bar_kJ_mol": {"100 °C": -43.8, "200 °C": -42.6, "300 °C": -41.5, "400 °C": -40.6}, "paths": [{"whole_spin": "singlet", "tries": 192, "path": "The lowest found. A lower one may exist.", "stages": [{"saddle_between": "the reactants' complex and the products' complex, by descents in DFT", "imaginary_mode_cm-1": "778i", "enthalpy_over_the_free_reactants_at_298_K_kJ_mol": {"ωB97M-V": -9.7, "PW6B95-D3(BJ)": -7.1, "PBE0-D3(BJ)": -10.7, "r²SCAN-D4": -28.5, "CCSD(T)": -20.7, "range": "21.4 kJ/mol, 140% of their mean size", "signs": "agree"}, "of_which_zero_point_kJ_mol": -3.3, "entropy_at_298_K_J_mol_K": -164.3, "parting": ["Ru–F 2.13 Å, order 0.47", "H–O 1.18 Å, order 0.50"], "forming": ["Ru–O 2.01 Å, order 0.67", "H–F 1.18 Å, order 0.46"], "charge_on_the_first_reactants_atoms_e": -0.12, "structure_Å": "Ru 0.00 0.00 0.00; F 1.29 1.27 0.37; F 1.34 -0.93 -0.80; F -1.13 -1.05 -1.04; F -0.08 1.19 -1.77; O -0.32 -0.53 1.46; C -2.75 1.14 -0.03; H -3.04 0.63 0.90; H -3.31 2.08 -0.13; H -2.96 0.48 -0.89; O -1.36 1.48 0.03; H -0.88 1.67 -1.04"}], "lowest_complexes_found": [{"what": "the reactants' complex", "enthalpy_over_the_free_reactants_at_298_K_kJ_mol": {"ωB97M-V": -62.8, "PW6B95-D3(BJ)": -57.8, "PBE0-D3(BJ)": -53.1, "r²SCAN-D4": -64.6, "range": "11.5 kJ/mol, 19% of their mean size", "signs": "agree"}, "entropy_at_298_K_J_mol_K": -145.5, "parting": ["Ru–F 1.86 Å, order 0.78", "H–O 0.97 Å, order 0.94"], "forming": ["Ru–O 2.31 Å, order 0.36", "H–F 2.23 Å, order 0.00"], "charge_on_the_first_reactants_atoms_e": -0.15}]}], "rates": {"°C": [100, 200, 300, 400], "log10_rate_constant_cm3_per_molecule_and_s": {"ωB97M-V": [-13.6, -13.7, -13.8, -13.7], "PW6B95-D3(BJ)": [-14.0, -14.0, -14.0, -13.9], "PBE0-D3(BJ)": [-13.5, -13.6, -13.7, -13.7], "r²SCAN-D4": [-11.0, -11.7, -12.0, -12.3], "CCSD(T)": [-12.1, -12.5, -12.7, -12.9], "range": [3.0, 2.3, 2.0, 1.6]}, "ωB97M-V_log10_chance_per_collision": [-4.3, -4.4, -4.5, -4.5], "ωB97M-V_limited_at_300_°C_by": "a saddle", "ωB97M-V_tunnelling_factor_at_the_highest_saddle": [1.0, 1.0, 1.0, 1.0]}, "doubts": ["Some of these results are doubtful; see the notes after them."], "notes_on_the_results": {"doubts": ["Its highest saddle lies below the free reactants in electronic energy, where transition-state theory overstates the rate. No barrier was sought on the way into the complex before it."]}, "run_times": ["search over shapes, conformers and spins, with the learned potential OrbMol-v2, 4 runs (2 to 10 atoms): 12 to 49 s each on 4 vCPUs (AMD EPYC).", "ωB97X-D3(BJ) relaxations and vibrations, and single points in four functionals, in PySCF (6 atoms): 3,253 s on 16 vCPUs (AMD EPYC).", "ωB97X-D3(BJ) relaxations and vibrations, and single points in four functionals, in PySCF, 2 runs (2 to 6 atoms): 10 to 31 s each on 4 vCPUs (AMD EPYC).", "ωB97X-D3(BJ) relaxations and vibrations, and single points in four functionals, in PySCF (10 atoms): 2,352 s on 8 vCPUs (Intel Xeon).", "search for a reaction's path, with the learned potential OrbMol-v2, 2 runs (12 atoms): 285 to 619 s each on 16 vCPUs (AMD EPYC).", "ωB97X-D3(BJ) saddle search and vibrations, and single points in four functionals, in PySCF (12 atoms): 2,634 s on 8 vCPUs (AMD EPYC).", "ωB97X-D3(BJ) relaxation of a complex, its vibrations, and single points in four functionals, in PySCF (12 atoms): 1,141 s on 8 vCPUs (AMD EPYC).", "CCSD(T) in a triple-zeta basis, and MP2 in that and a quadruple-zeta one, in PySCF, 2 runs (10 to 12 atoms): 1,733 to 5,412 s each on 16 vCPUs (AMD EPYC).", "CCSD(T) in a triple-zeta basis, and MP2 in that and a quadruple-zeta one, in PySCF (6 atoms): 455 s on 8 vCPUs (Intel Xeon).", "CCSD(T) in a triple-zeta basis, and MP2 in that and a quadruple-zeta one, in PySCF, 2 runs (2 to 6 atoms): 4 to 21 s each on 4 vCPUs (AMD EPYC)."]}